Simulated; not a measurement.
{"formula": "Y2MgRh4Sn3", "space_group": "P-4m2", "property": "orbital make-up of the electronic states", "method": {"name": "r²SCAN, with Löwdin's projections of the states", "program": "our DFT code", "known_error": "In our tests on 61 crystals, our DFT code and VASP agreed within 0.05 eV on a centre and 1 point on a share nine times in ten, but another choice of orbitals often changes a share by 10 to 60% of itself, and typically moves a centre by 0.1 eV, or by 0.3 for an early metal's d and 0.7 for a metal's p."}, "notes": ["Our DFT code projects the states on free atoms' orbitals, made orthogonal by Löwdin's method, and our own script averages over energy, so counts and shares are approximate.", "A shell's centre is the mean energy of the middle 80% of its filled states, over all its element's atoms, and its marks are the means around their 10% and 90% points. Its count includes its share of the bonds, so a formally empty shell has one too.", "Energies are from the Fermi level, and states are counted down to −12 eV, or −17 for Y 4d, Sn 5s and Sn 5p. A shell may have gaps between its marks, so its centre is a mean and needn't be a level. Weight in a distant band can pull a mark far out, and the centre too.", "Densities of states are of both spins, and are converged to about 5%, except beside narrow peaks and in dips. Those at the Fermi level are averaged over about 0.1 eV, so beside a steep edge they take in its tail.", "The rest of the states lies in shells that aren't named, such as most elements' outer s, or in no orbital, as between the atoms. Most metals' empty p shells aren't projected on, so their neighbours' counts and shares take in part of that weight.", "The d shell of Y is wide enough to take in part of the neighbours' states, so its weight in the filled states and at the Fermi level can be too high.", "These states are calculated without spin–orbit coupling, which would split Sn 5p."], "values": {"filled_shells": {"Y 4d": {"electrons_per_atom": 1.9, "centre_eV": -2.37, "lower_mark_eV": -6.2, "upper_mark_eV": -0.3}, "Rh 4d": {"electrons_per_atom": 8.5, "centre_eV": -2.4, "lower_mark_eV": -4.0, "upper_mark_eV": -1.2}, "Sn 5s": {"electrons_per_atom": 1.4, "centre_eV": -8.15, "lower_mark_eV": -9.1, "upper_mark_eV": -4.1}, "Sn 5p": {"electrons_per_atom": 2.9, "centre_eV": -3.27, "lower_mark_eV": -4.9, "upper_mark_eV": -0.7}}, "states_at_the_fermi_level_per_eV_per_atom": 0.56, "mean_states_per_eV_per_atom_in_ranges_from_the_fermi_level": {"−1.5 to 0 eV": 0.64, "−0.3 to 0 eV": 0.54, "0 to 0.3 eV": 0.63, "0 to 1.5 eV": 0.56}, "shares_at_the_fermi_level_percent": {"Rh 4d": 32, "Y 4d": 28, "Sn 5p": 23, "Sn 5s": 3, "the rest": 14}, "states_at_the_fermi_level_per_eV_per_atom_of_its_element": {"Y 4d": 0.79, "Rh 4d": 0.45, "Sn 5s": 0.056, "Sn 5p": 0.42}}, "structure": {"cell": {"a": 4.245, "c": 11.298}, "sites": [["Y", "2g", 0, 0.5, 0.2491], ["Mg", "1a", 0, 0, 0], ["Rh", "1c", 0.5, 0.5, 0.5], ["Rh", "1d", 0, 0, 0.5], ["Rh", "2g", 0, 0.5, 0.858], ["Sn", "1b", 0.5, 0.5, 0], ["Sn", "2g", 0, 0.5, 0.6307]], "relaxed_in": "r²SCAN", "starting_structure": "a guess, made by putting other elements into a known structure and scaling its cell"}, "ground_state": {"method": "r²SCAN", "program": "our DFT code", "energy_above_hull_meV_per_atom": 128, "magnetic_order": "none"}, "notes_on_the_results": {"notes": ["Within 1.5 eV of the Fermi level the density of states, per eV and atom and averaged over about 0.1 eV, is highest (1.30) at the lower end of that range. Within 1.5 eV of the Fermi level it is lowest (0.34) at +1.35 eV."]}, "run_times": {"this_property": ["Our DFT code, r²SCAN single point with density of states (10 atoms, 324 k-points, 1,536-point k-mesh for the density of states): 36 s on 16 vCPUs (AMD EPYC)."]}}